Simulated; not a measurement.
{"series": "The cleavage of fcc Cu on (1 1 1), with In on Cu sites", "what_changes": "the coverage", "about": "These values are gathered from the members' own records, and the series may have further members that aren't given here. A pair of members is compared in the methods that have both. The methods disagree on it if two put it in opposite orders, each by more than any stated margin, and it's otherwise too close to tell if one is within that margin. Signs are counted likewise. A percentage is null where the mean size is within the margin. Agreement between methods doesn't show that they're right.", "quantities": [{"quantity": "the change in the relaxed work of separation, in eV for each guest", "methods_and_checks": ["The work of separation is the energy to part the crystal at a cut, per unit area, and so is the sum of the two new faces' energies. The rigid one moves the two sides apart with no atom relaxed, and the traction is its slope with the opening. The relaxed work's change for each guest is the guest's energy on the new face less that in the crystal, which is the segregation energy in Rice and Wang's theory of embrittlement. A negative one weakens the crystal. The number of guests is fixed, as in a fast fracture, and every cell is neutral. r²SCAN relaxed a member in VASP 6.6.1 (a patched build), and any other functional is a single point on its structures, strained to its own lattice but for HSE06 and r²SCAN+rVV10. On the cases calculated so far, the main method missed its check against published measurements, most of them taken from abstracts or at second hand: against solutes' measured enthalpies of segregation to elements' surfaces, the sign was right in 63 of 69. The size was off by 85% (0.33 eV) at the median of 30, and typically 1.7 times the measured one, and the order was right in 87% of the pairs whose measurements differ by over 30%."], "members": [{"member": "2.01 per nm²", "r2SCAN": -1.29, "PBEsol": -1.22, "RPBE": -1.03, "r2SCAN+rVV10": -1.29}, {"member": "4.52 per nm²", "r2SCAN": -1.34, "PBEsol": -1.28, "RPBE": -1.07, "r2SCAN+rVV10": -1.34}, {"member": "6.03 per nm²", "r2SCAN": -1.28, "PBEsol": -1.22, "RPBE": -1.02, "r2SCAN+rVV10": -1.29}, {"member": "9.04 per nm²", "r2SCAN": -1.24, "PBEsol": -1.17, "RPBE": -0.98, "r2SCAN+rVV10": -1.24}, {"member": "18.09 per nm²", "r2SCAN": -0.68, "PBEsol": -0.65, "RPBE": -0.53, "r2SCAN+rVV10": -0.7}], "agreement": {"margin": 0.03, "all methods": {"on_each_member's_sign": {"agree": 5, "disagree": 0}, "on_each_pair's_order": {"agree": 9, "disagree": 0, "too_close_to_tell": 1}}, "PBEsol against r2SCAN": {"on_each_member's_sign": {"agree": 5, "disagree": 0}, "on_each_pair's_order": {"agree": 9, "disagree": 0, "too_close_to_tell": 1}, "mean_difference": 0.058, "mean_absolute_difference_as_percent_of_the_mean_size": 5.0, "mean_absolute_difference_in_changes_between_members_as_percent_of_their_mean_size": 6.6}, "RPBE against r2SCAN": {"on_each_member's_sign": {"agree": 5, "disagree": 0}, "on_each_pair's_order": {"agree": 9, "disagree": 0, "too_close_to_tell": 1}, "mean_difference": 0.24, "mean_absolute_difference_as_percent_of_the_mean_size": 20.6, "mean_absolute_difference_in_changes_between_members_as_percent_of_their_mean_size": 17.5}, "r2SCAN+rVV10 against r2SCAN": {"on_each_member's_sign": {"agree": 5, "disagree": 0}, "on_each_pair's_order": {"agree": 9, "disagree": 0, "too_close_to_tell": 1}, "mean_difference": -0.006, "mean_absolute_difference_as_percent_of_the_mean_size": 0.5, "mean_absolute_difference_in_changes_between_members_as_percent_of_their_mean_size": 3.6}}}, {"quantity": "the change in the peak of the rigid traction, in per cent", "methods_and_checks": ["The work of separation is the energy to part the crystal at a cut, per unit area, and so is the sum of the two new faces' energies. The rigid one moves the two sides apart with no atom relaxed, and the traction is its slope with the opening. The relaxed work's change for each guest is the guest's energy on the new face less that in the crystal, which is the segregation energy in Rice and Wang's theory of embrittlement. A negative one weakens the crystal. The number of guests is fixed, as in a fast fracture, and every cell is neutral. r²SCAN relaxed a member in VASP 6.6.1 (a patched build), and any other functional is a single point on its structures, strained to its own lattice but for HSE06 and r²SCAN+rVV10. On the cases calculated so far, the main method missed its check against published measurements, most of them taken from abstracts or at second hand: against solutes' measured enthalpies of segregation to elements' surfaces, the sign was right in 63 of 69. The size was off by 85% (0.33 eV) at the median of 30, and typically 1.7 times the measured one, and the order was right in 87% of the pairs whose measurements differ by over 30%."], "members": [{"member": "2.01 per nm²", "r2SCAN": -8.0, "PBEsol": -7.7, "RPBE": -7.8, "r2SCAN+rVV10": -7.5}, {"member": "4.52 per nm²", "r2SCAN": -19.4, "PBEsol": -17.6, "RPBE": -19.5, "r2SCAN+rVV10": -17.9}, {"member": "6.03 per nm²", "r2SCAN": -26.8, "PBEsol": -24.5, "RPBE": -26.4, "r2SCAN+rVV10": -25.2}, {"member": "9.04 per nm²", "r2SCAN": -43.0, "PBEsol": -38.0, "RPBE": -41.5, "r2SCAN+rVV10": -40.0}, {"member": "18.09 per nm²", "r2SCAN": -67.0, "PBEsol": -60.9, "RPBE": -63.7, "r2SCAN+rVV10": -62.3}], "agreement": {"margin": 1.0, "all methods": {"on_each_member's_sign": {"agree": 5, "disagree": 0}, "on_each_pair's_order": {"agree": 10, "disagree": 0}}, "PBEsol against r2SCAN": {"on_each_member's_sign": {"agree": 5, "disagree": 0}, "on_each_pair's_order": {"agree": 10, "disagree": 0}, "mean_difference": 3.1, "mean_absolute_difference_as_percent_of_the_mean_size": 9.4, "mean_absolute_difference_in_changes_between_members_as_percent_of_their_mean_size": 10.5}, "RPBE against r2SCAN": {"on_each_member's_sign": {"agree": 5, "disagree": 0}, "on_each_pair's_order": {"agree": 10, "disagree": 0}, "mean_difference": 1.06, "mean_absolute_difference_as_percent_of_the_mean_size": 3.3, "mean_absolute_difference_in_changes_between_members_as_percent_of_their_mean_size": 5.7}, "r2SCAN+rVV10 against r2SCAN": {"on_each_member's_sign": {"agree": 5, "disagree": 0}, "on_each_pair's_order": {"agree": 10, "disagree": 0}, "mean_difference": 2.26, "mean_absolute_difference_as_percent_of_the_mean_size": 6.9, "mean_absolute_difference_in_changes_between_members_as_percent_of_their_mean_size": 7.0}}}]}